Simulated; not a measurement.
{"material": "Pna2₁ LiB₃O₅(210) on P4₁2₁2 SiO₂(101)", "family": "junctions of semiconductors and insulators", "design": {"substrate": "SiO2 P4_12_12", "film": "LiB3O5", "fit": 1}, "method": "One abrupt interface between two stoichiometric slabs in vacuum, at 0 K, with the film strained to the substrate. Indices are on the axes of each space group's standard setting. Each crystal was relaxed beforehand in r²SCAN+rVV10 in VASP. The learned potential PET-MAD ranked its faces and endings, and with D3 chose the arrangement, and but for magnetic metals and some other magnets set the film's thinning and inner displacements and each slab's far face, which DFT holds as they are. r²SCAN+rVV10 in our DFT code (PAW, 480 eV, dipole correction) relaxed up to 6 Å on each side of the interface, and the same atoms of each slab alone, for up to three pairs of endings. The values are those of the pair with the highest work of separation less the cost of its two cuts, which is the potential's less what the bare slabs gain in DFT. That pair's bare substrate is then looked up in a table, made once beforehand, of the slabs that this library's calculations relaxed for the same cut of that face. The lowest in the same cell and on the same k-mesh is taken, unless one on another mesh, or in a smaller cell that tiles this one, is clearly lower. Any with more paired anions is passed over. The table's slab is run as it stands, in this cell and on this k-mesh, and here it's 0.40 J/m² lower than the search's own. So the work of separation, the substrate's bare levels and the dipole are that slab's. The bare film is the search's own, and may not be its lowest. The field that carries the joined cell's band edges to the interface is still fitted with the search's own slab. Band edges are those of the unstrained bulk crystals in HSE06, plus any spin–orbit shift, lined up by the atoms' potentials in each slab's middle, and followed to the interface along any field there.", "check_against_measurements": {"summary": "The valence offsets were compared with published measurements on 103 pairs, whatever face was measured, and the conduction offsets on 40, many of them derived from measured gaps. They were 0.91 and 0.93 eV off (root mean square). Half of the valence offsets were within 0.38 eV, but 19 missed by over 1 eV, and the worst by 3.9 eV. Sorted afterwards, those with a face that is said to be made neutral by a partly filled plane, or with a warning of a field, did no better than predicting no change, and those with a gap of over 6 eV were about 1.2 eV off. The work and the dipole are unchecked. About a fifth of the library was added after this comparison: most of its magnets, ordered alloys and semimetals, every crystal of over 24 atoms, and those with Pr, Nd or a noble gas.", "properties": {"valence offset": {"bar": "missed, with a mean error in a change of 0.92 eV, against a bar of 0.35 and 1.76 for predicting no change", "least_change_taken_as_resolved": "0.95 eV"}, "conduction offset": {"bar": "missed, with a mean error in a change of 0.70 eV, against a bar of 0.35 and 1.42 for predicting no change", "least_change_taken_as_resolved": "0.95 eV"}}}, "warnings": ["Only those faces of LiB₃O₅ that have small cells were tried, so it may have one of lower energy.", "Nothing tests how far the two crystals would react in time, or whether this interface could be grown. Other faces, endings or oxygen contents can give very different values."], "caution": "Some of these results are doubtful; see the notes after them.", "substrate": {"formula": "SiO2", "space_group": "P4_12_12", "lattice_lengths_A": [4.954, 4.954, 6.855], "face": "(101)", "cells_in_the_ending": 1, "outer_planes_before_relaxing": "O, SiO at 1.5 Å, SiO₂ at 2.0 Å, SiO₂ at 2.5 Å", "on_the_relaxed_bare_face": "each element's outermost atom lies at a depth of 0.0 Å for O and 0.7 Å for Si", "hse06_gap_eV": 7.56, "r2scan_rvv10_gap_without_spin_orbit_coupling_eV": 6.27, "spin_orbit_coupling_included": false, "bare_ionisation_energy_eV": 8.78, "bare_electron_affinity_eV": 1.22}, "film": {"formula": "LiB3O5", "space_group": "Pna2_1", "lattice_lengths_A": [8.302, 7.328, 5.168], "face": "(210)", "cells_in_the_ending": 1, "outer_planes_before_relaxing": "BO, LiO₂ at 0.4 Å, BO at 0.8 Å, LiBO₃ at 1.2 Å (the cut goes through a plane of LiB₂O₄, and leaves it partly filled, with BO)", "on_the_relaxed_bare_face": "each element's outermost atom lies at a depth of 0.0 Å for O, 0.3 Å for B and 0.6 Å for Li", "note": "The lattice lengths are the unstrained crystal's, and the bare levels the strained film's.", "hse06_gap_eV": 8.42, "r2scan_rvv10_gap_without_spin_orbit_coupling_eV": 7.15, "spin_orbit_coupling_included": false, "bare_ionisation_energy_eV": 9.27, "bare_electron_affinity_eV": 0.85}, "fit": "1 cell of LiB₃O₅(210) on 2 of SiO₂(101), with [001] along [010], in 83.8 Å² and 300 atoms; the film is strained by +0.4% and −4.2% in the plane and +2.6% along its normal", "values": {"valence_offset_eV": -0.12, "conduction_offset_eV": 0.75, "work_of_separation_J_per_m2": 1.76, "shortest_distance_across_A": 1.33, "interface_dipole_eV": 0.38, "alignment": "between types I and II, as the two valence edges are nearly level"}, "standard_errors": {}, "definitions": {"valence_offset_eV": "The film's valence edge less the substrate's.", "conduction_offset_eV": "The film's conduction edge less the substrate's.", "work_of_separation_J_per_m2": "The energy to part the interface into two relaxed slabs, with the film still strained.", "shortest_distance_across_A": "The shortest distance between an atom of the substrate and one of the film.", "interface_dipole_eV": "How far joining raises the film's levels against the substrate's, from where a common vacuum level puts them."}, "search": ["the learned potential PET-MAD, with D3's dispersion, relaxed 32 placings, and has a work of separation of 2.14 J/m² for this one, against its own bare slabs", "SiO₂ ends, before relaxing and in one cell of its face, in O, SiO at 1.5 Å, SiO₂ at 2.0 Å, SiO₂ at 2.5 Å", "LiB₃O₅ ends, before relaxing and in one cell of its face, in BO, LiO₂ at 0.4 Å, BO at 0.8 Å, LiBO₃ at 1.2 Å (the cut goes through a plane of LiB₂O₄, and leaves it partly filled, with BO)"], "other_endings": [], "bonding": "shortest distance across 1.33 Å (B–O, the film's atom first); contacts within 1.17 times their covalent radii and 0.7 Å of both atoms' shortest: B–O 1.2 per nm² at 1.33 Å, O–Si 2.4 per nm² at 1.65–1.66 Å, Li–O 2.4 per nm² at 1.84–1.86 Å", "structure": {"cell_A": [[4.954, 0.0, 0.0], [0.0, 16.915, 0.0], [0.0, 0.0, 53.76]], "symbols": "O Si O O Si O O Si O O Si O O Si O O Si O O Si O O Si O O Si O O Si O O Si O O Si O O Si O O Si O O Si O O Si O O Si O O Si O O Si O O Si O O Si O O Si O O Si O O Si O O Si O O Si O O Si O O Si O O Si O O Si O O Si O O Si O O Si O O Si O O Si O O Si O O Si O O Si O O Si O O Si O O B O Li O O B Li O O O B B O O O B B B B O O O B B O O O Li B O O Li O B O O B O Li O O B Li O O O B B O O O B B B B O O O B B O O O Li B O O Li O B O O B O Li O O B Li O O O B B O O O B B B B O O O B B O O O Li B O O Li O B O O B O Li O O B Li O O O B B O O O B B B B O O O B B O O O Li B O O Li O B O O B O Li O O B Li O O O B B O O O B B B B O O O B B O O O Li B O O Li O B O", "substrate_atoms": 120, "positions_from_the_learned_potential_A": [[3.91, 5.02, 7.29], [4.21, 5.91, 8.51], [3.92, 7.58, 8.44], [0.82, 5.94, 9.05], [1.11, 2.04, 9.36], [4.56, 1.63, 9.26], [2.12, 0.86, 9.26], [3.64, 0.25, 9.49], [3.33, 5.47, 9.87], [1.57, 3.47, 9.71], [1.78, 5.12, 10.0], [3.79, 8.3, 11.03], [1.32, 5.32, 11.53], [3.99, 0.32, 12.57], [3.65, 1.9, 12.57], [0.57, 0.08, 13.0], [0.96, 4.87, 13.01], [4.38, 4.38, 13.11], [1.91, 3.65, 13.48], [3.44, 3.16, 13.57], [3.05, 7.95, 13.58], [1.17, 6.13, 13.99], [1.51, 7.71, 14.02], [3.78, 2.69, 15.08], [1.3, 8.24, 15.52], [3.99, 3.22, 16.58], [3.65, 4.8, 16.61], [0.57, 2.98, 17.02], [0.96, 7.77, 17.03], [4.38, 7.28, 17.12], [1.91, 6.55, 17.5], [3.44, 6.06, 17.59], [3.05, 2.39, 17.6], [1.17, 0.57, 18.01], [1.51, 2.15, 18.03], [3.78, 5.59, 19.09], [1.3, 2.69, 19.54], [3.99, 6.12, 20.6], [3.65, 7.7, 20.62], [0.57, 5.88, 21.03], [0.96, 2.21, 21.04], [4.38, 1.73, 21.14], [1.91, 0.99, 21.51], [3.44, 0.5, 21.6], [3.05, 5.29, 21.61], [1.18, 3.47, 22.01], [1.51, 5.04, 22.08], [3.76, 0.06, 23.09], [1.28, 5.41, 23.64], [4.29, 0.34, 24.57], [4.1, 1.85, 25.05], [0.88, 16.76, 24.55], [1.21, 4.91, 25.2], [4.71, 4.34, 25.6], [2.23, 3.67, 25.48], [3.68, 3.15, 25.94], [3.44, 7.8, 25.52], [1.49, 6.2, 26.12], [1.89, 7.78, 26.0], [1.37, 0.28, 26.94], [3.91, 13.48, 7.29], [4.21, 14.37, 8.51], [3.92, 16.04, 8.44], [0.82, 14.4, 9.05], [1.11, 10.5, 9.36], [4.56, 10.09, 9.26], [2.12, 9.31, 9.26], [3.64, 8.71, 9.49], [3.33, 13.92, 9.87], [1.57, 11.93, 9.71], [1.78, 13.58, 10.0], [3.79, 16.76, 11.03], [1.32, 13.77, 11.53], [3.99, 8.78, 12.57], [3.65, 10.36, 12.57], [0.57, 8.53, 13.0], [0.96, 13.33, 13.01], [4.38, 12.84, 13.11], [1.91, 12.1, 13.48], [3.44, 11.62, 13.57], [3.05, 16.41, 13.58], [1.17, 14.59, 13.99], [1.51, 16.17, 14.02], [3.78, 11.14, 15.08], [1.3, 16.7, 15.52], [3.99, 11.68, 16.58], [3.65, 13.25, 16.61], [0.57, 11.44, 17.02], [0.96, 16.23, 17.03], [4.38, 15.74, 17.12], [1.91, 15.0, 17.5], [3.44, 14.52, 17.59], [3.05, 10.85, 17.6], [1.17, 9.03, 18.01], [1.51, 10.61, 18.03], [3.78, 14.05, 19.09], [1.3, 11.14, 19.54], [3.99, 14.58, 20.6], [3.65, 16.16, 20.62], [0.57, 14.34, 21.03], [0.96, 10.67, 21.04], [4.38, 10.18, 21.14], [1.91, 9.45, 21.51], [3.44, 8.96, 21.6], [3.05, 13.75, 21.61], [1.17, 11.93, 22.02], [1.51, 13.5, 22.04], [3.88, 8.58, 23.1], [1.32, 13.98, 23.57], [4.34, 8.79, 24.63], [4.03, 10.34, 25.08], [0.95, 8.45, 24.81], [1.13, 13.41, 25.06], [4.57, 12.93, 25.31], [2.09, 12.13, 25.36], [3.6, 11.72, 25.74], [3.39, 16.27, 25.5], [1.45, 14.64, 26.08], [1.81, 16.18, 25.74], [1.71, 8.53, 27.37], [0.37, 0.92, 46.47], [0.12, 10.81, 46.11], [0.72, 9.65, 46.46], [2.91, 5.48, 45.39], [0.83, 12.0, 46.17], [1.18, 15.64, 45.82], [1.26, 0.16, 45.95], [3.99, 2.08, 45.83], [2.33, 3.53, 45.34], [2.41, 8.22, 45.6], [3.86, 10.8, 45.46], [2.01, 14.93, 45.05], [1.49, 9.19, 45.41], [2.47, 0.65, 45.29], [1.0, 5.43, 45.02], [4.3, 7.1, 44.97], [0.72, 12.8, 45.09], [1.18, 4.06, 44.96], [3.37, 16.79, 44.6], [3.4, 8.04, 44.65], [1.73, 13.62, 44.69], [3.19, 15.41, 44.52], [0.14, 3.26, 44.4], [3.81, 11.54, 44.31], [0.05, 6.12, 44.17], [1.35, 9.81, 44.19], [4.61, 12.68, 44.2], [4.36, 0.49, 43.95], [1.94, 2.11, 43.98], [4.13, 3.86, 43.58], [3.97, 5.21, 43.65], [3.42, 8.76, 43.47], [4.42, 14.45, 43.23], [3.07, 11.17, 43.25], [2.42, 9.79, 43.21], [0.73, 6.75, 43.01], [3.38, 3.12, 42.71], [4.95, 0.24, 42.68], [0.73, 15.85, 42.66], [2.24, 12.67, 42.39], [0.99, 1.3, 42.42], [1.53, 4.62, 42.25], [1.52, 5.96, 42.23], [4.72, 8.14, 42.05], [1.9, 9.6, 41.85], [2.43, 14.53, 41.77], [3.92, 0.14, 41.66], [2.6, 3.79, 41.65], [1.5, 15.56, 41.58], [2.38, 6.66, 41.38], [1.0, 11.75, 41.3], [4.46, 13.59, 41.32], [0.98, 1.97, 41.25], [0.95, 10.41, 41.28], [3.43, 5.96, 40.81], [3.46, 14.4, 40.84], [1.98, 2.78, 40.77], [3.47, 4.62, 40.8], [4.84, 9.71, 40.74], [3.98, 0.82, 40.52], [0.05, 12.54, 40.47], [1.42, 16.17, 40.38], [4.89, 1.87, 40.34], [4.4, 6.79, 40.32], [2.28, 8.26, 40.14], [3.97, 10.39, 39.89], [3.92, 11.73, 39.92], [3.46, 15.03, 39.64], [4.76, 3.73, 39.6], [3.23, 0.5, 39.43], [2.5, 16.14, 39.39], [0.75, 13.16, 39.34], [3.23, 9.61, 39.05], [0.03, 6.64, 39.0], [0.75, 5.36, 38.96], [2.29, 2.13, 38.79], [0.98, 7.75, 38.75], [1.44, 11.04, 38.47], [1.49, 12.38, 38.5], [4.75, 14.51, 38.25], [1.93, 15.98, 38.06], [2.41, 3.99, 38.04], [3.9, 6.6, 38.01], [2.53, 10.23, 37.92], [1.5, 5.03, 37.86], [2.36, 13.06, 37.65], [1.0, 1.24, 37.59], [4.46, 3.08, 37.61], [0.98, 8.37, 37.54], [0.95, 16.81, 37.58], [3.43, 12.37, 37.1], [3.46, 3.89, 37.14], [1.98, 9.18, 37.07], [3.47, 11.02, 37.09], [4.84, 16.11, 37.03], [3.98, 7.23, 36.81], [0.05, 2.03, 36.77], [1.42, 5.65, 36.67], [4.89, 8.27, 36.64], [4.4, 13.19, 36.62], [2.28, 14.67, 36.44], [3.97, 16.79, 36.18], [3.92, 1.21, 36.22], [3.46, 4.51, 35.94], [4.76, 10.13, 35.89], [3.23, 6.91, 35.72], [2.5, 5.62, 35.68], [0.75, 2.64, 35.63], [3.23, 16.02, 35.34], [0.03, 13.04, 35.29], [0.75, 11.76, 35.25], [2.29, 8.53, 35.08], [0.98, 14.15, 35.04], [1.44, 0.53, 34.76], [1.49, 1.87, 34.79], [4.75, 4.0, 34.54], [1.93, 5.47, 34.36], [2.41, 10.39, 34.33], [3.9, 13.01, 34.3], [2.53, 16.64, 34.21], [1.5, 11.43, 34.16], [2.36, 2.55, 33.94], [1.0, 7.64, 33.88], [4.46, 9.48, 33.91], [0.98, 14.78, 33.84], [0.95, 6.3, 33.87], [3.26, 1.84, 33.16], [3.46, 10.28, 33.45], [1.95, 15.6, 33.37], [3.44, 0.51, 33.36], [4.86, 5.57, 33.32], [3.99, 13.61, 33.1], [0.04, 8.41, 33.06], [1.44, 12.08, 32.97], [4.91, 14.65, 32.91], [3.91, 2.62, 32.27], [2.24, 4.0, 32.3], [3.96, 6.25, 32.48], [3.89, 7.59, 32.57], [3.5, 10.94, 32.27], [4.92, 16.65, 32.48], [3.23, 13.32, 32.01], [2.53, 12.0, 31.99], [0.73, 9.03, 31.94], [3.21, 5.48, 31.66], [4.75, 2.44, 31.07], [0.61, 1.14, 31.34], [2.05, 14.8, 31.55], [0.78, 3.5, 30.98], [1.4, 6.9, 31.06], [1.47, 8.24, 31.1], [4.65, 10.11, 30.73], [2.05, 11.77, 30.64], [2.37, 16.61, 30.67], [3.93, 2.29, 29.88], [2.51, 6.1, 30.49], [1.44, 0.71, 30.38], [2.29, 8.93, 30.23], [0.95, 13.81, 30.12], [4.36, 15.53, 30.09], [1.0, 4.19, 29.79], [1.21, 12.46, 29.9], [3.4, 8.24, 29.71], [3.3, 16.3, 29.69], [1.98, 5.08, 29.65], [3.47, 6.89, 29.74], [0.51, 11.79, 28.92], [4.23, 2.95, 28.7], [4.73, 14.32, 29.6], [1.33, 1.14, 29.1], [0.24, 3.91, 28.68], [4.33, 9.04, 29.18], [2.71, 9.8, 28.23], [4.37, 12.34, 28.3], [3.99, 13.62, 28.69], [3.12, 16.64, 28.41], [0.52, 7.72, 28.51], [3.59, 2.65, 27.51], [1.97, 0.45, 28.11], [3.66, 11.62, 27.4]], "relaxed_positions_A": [[3.91, 5.02, 7.29], [4.21, 5.91, 8.51], [3.92, 7.58, 8.44], [0.82, 5.94, 9.05], [1.11, 2.04, 9.36], [4.56, 1.63, 9.26], [2.12, 0.86, 9.26], [3.64, 0.25, 9.49], [3.33, 5.47, 9.87], [1.57, 3.47, 9.71], [1.78, 5.12, 10.0], [3.79, 8.3, 11.03], [1.32, 5.32, 11.53], [3.99, 0.32, 12.57], [3.65, 1.9, 12.57], [0.57, 0.08, 13.0], [0.96, 4.87, 13.01], [4.38, 4.38, 13.11], [1.91, 3.65, 13.48], [3.44, 3.16, 13.57], [3.05, 7.95, 13.58], [1.17, 6.13, 13.99], [1.51, 7.71, 14.02], [3.78, 2.69, 15.08], [1.3, 8.24, 15.52], [3.99, 3.22, 16.58], [3.65, 4.8, 16.61], [0.57, 2.98, 17.02], [0.96, 7.77, 17.03], [4.38, 7.28, 17.12], [1.91, 6.55, 17.5], [3.44, 6.06, 17.59], [3.05, 2.39, 17.6], [1.17, 0.57, 18.01], [1.51, 2.15, 18.03], [3.78, 5.59, 19.09], [1.3, 2.69, 19.54], [3.99, 6.12, 20.6], [3.65, 7.7, 20.62], [0.57, 5.88, 21.03], [0.96, 2.21, 21.04], [4.38, 1.73, 21.14], [1.91, 0.99, 21.51], [3.44, 0.5, 21.6], [3.05, 5.29, 21.61], [1.18, 3.47, 22.01], [1.51, 5.04, 22.08], [3.76, 0.06, 23.09], [1.27, 5.41, 23.64], [4.29, 0.32, 24.57], [4.08, 1.83, 25.07], [0.88, 16.76, 24.55], [1.2, 4.89, 25.2], [4.7, 4.32, 25.6], [2.22, 3.66, 25.46], [3.67, 3.14, 25.95], [3.42, 7.8, 25.52], [1.48, 6.18, 26.12], [1.86, 7.76, 26.02], [1.4, 0.28, 26.93], [3.91, 13.48, 7.29], [4.21, 14.37, 8.51], [3.92, 16.04, 8.44], [0.82, 14.4, 9.05], [1.11, 10.5, 9.36], [4.56, 10.09, 9.26], [2.12, 9.31, 9.26], [3.64, 8.71, 9.49], [3.33, 13.92, 9.87], [1.57, 11.93, 9.71], [1.78, 13.58, 10.0], [3.79, 16.76, 11.03], [1.32, 13.77, 11.53], [3.99, 8.78, 12.57], [3.65, 10.36, 12.57], [0.57, 8.53, 13.0], [0.96, 13.33, 13.01], [4.38, 12.84, 13.11], [1.91, 12.1, 13.48], [3.44, 11.62, 13.57], [3.05, 16.41, 13.58], [1.17, 14.59, 13.99], [1.51, 16.17, 14.02], [3.78, 11.14, 15.08], [1.3, 16.7, 15.52], [3.99, 11.68, 16.58], [3.65, 13.25, 16.61], [0.57, 11.44, 17.02], [0.96, 16.23, 17.03], [4.38, 15.74, 17.12], [1.91, 15.0, 17.5], [3.44, 14.52, 17.59], [3.05, 10.85, 17.6], [1.17, 9.03, 18.01], [1.51, 10.61, 18.03], [3.78, 14.05, 19.09], [1.3, 11.14, 19.54], [3.99, 14.58, 20.6], [3.65, 16.16, 20.62], [0.57, 14.34, 21.03], [0.96, 10.67, 21.04], [4.38, 10.18, 21.14], [1.91, 9.45, 21.51], [3.44, 8.96, 21.6], [3.05, 13.75, 21.61], [1.17, 11.93, 22.03], [1.51, 13.5, 22.04], [3.88, 8.57, 23.1], [1.31, 13.98, 23.57], [4.32, 8.79, 24.64], [4.0, 10.34, 25.07], [0.93, 8.46, 24.84], [1.11, 13.41, 25.06], [4.55, 12.93, 25.3], [2.06, 12.13, 25.35], [3.57, 11.72, 25.73], [3.39, 16.22, 25.48], [1.42, 14.63, 26.08], [1.81, 16.17, 25.73], [1.69, 8.49, 27.4], [0.38, 0.92, 46.43], [0.13, 10.8, 46.07], [0.73, 9.64, 46.42], [2.91, 5.47, 45.35], [0.83, 11.99, 46.13], [1.18, 15.63, 45.78], [1.26, 0.15, 45.91], [4.0, 2.08, 45.79], [2.34, 3.53, 45.3], [2.42, 8.22, 45.56], [3.86, 10.8, 45.42], [2.01, 14.92, 45.01], [1.5, 9.19, 45.37], [2.47, 0.64, 45.25], [1.0, 5.43, 44.98], [4.3, 7.09, 44.93], [0.72, 12.8, 45.05], [1.19, 4.06, 44.92], [3.38, 16.79, 44.56], [3.4, 8.04, 44.61], [1.74, 13.62, 44.65], [3.2, 15.41, 44.48], [0.14, 3.26, 44.36], [3.81, 11.53, 44.27], [0.05, 6.12, 44.13], [1.35, 9.8, 44.15], [4.62, 12.67, 44.16], [4.37, 0.48, 43.91], [1.95, 2.1, 43.94], [4.13, 3.86, 43.54], [3.97, 5.21, 43.61], [3.42, 8.75, 43.43], [4.42, 14.45, 43.19], [3.07, 11.17, 43.21], [2.43, 9.79, 43.17], [0.74, 6.74, 42.97], [3.38, 3.12, 42.67], [4.96, 0.24, 42.64], [0.74, 15.84, 42.62], [2.24, 12.67, 42.35], [1.0, 1.3, 42.38], [1.54, 4.61, 42.21], [1.53, 5.96, 42.19], [4.72, 8.14, 42.01], [1.9, 9.6, 41.81], [2.44, 14.52, 41.73], [3.92, 0.13, 41.62], [2.6, 3.79, 41.61], [1.5, 15.56, 41.54], [2.38, 6.66, 41.34], [1.01, 11.75, 41.26], [4.46, 13.59, 41.28], [0.98, 1.96, 41.21], [0.96, 10.4, 41.24], [3.43, 5.96, 40.77], [3.46, 14.4, 40.8], [1.98, 2.78, 40.73], [3.48, 4.62, 40.76], [4.85, 9.7, 40.7], [3.98, 0.82, 40.48], [0.06, 12.53, 40.43], [1.42, 16.16, 40.34], [4.89, 1.87, 40.3], [4.41, 6.78, 40.28], [2.28, 8.26, 40.1], [3.98, 10.38, 39.85], [3.93, 11.72, 39.88], [3.46, 15.02, 39.6], [4.77, 3.73, 39.56], [3.23, 0.5, 39.39], [2.51, 16.13, 39.35], [0.76, 13.15, 39.29], [3.24, 9.61, 39.01], [0.03, 6.63, 38.96], [0.76, 5.35, 38.92], [2.29, 2.13, 38.75], [0.98, 7.74, 38.71], [1.45, 11.04, 38.42], [1.5, 12.38, 38.46], [4.76, 14.51, 38.21], [1.93, 15.98, 38.02], [2.41, 3.98, 38.0], [3.9, 6.6, 37.97], [2.53, 10.23, 37.88], [1.5, 5.03, 37.82], [2.37, 13.06, 37.61], [1.01, 1.23, 37.55], [4.46, 3.08, 37.57], [0.98, 8.37, 37.5], [0.96, 16.8, 37.54], [3.43, 12.36, 37.06], [3.46, 3.88, 37.1], [1.98, 9.18, 37.03], [3.48, 11.02, 37.05], [4.85, 16.11, 36.99], [3.98, 7.22, 36.77], [0.06, 2.02, 36.73], [1.42, 5.65, 36.63], [4.89, 8.27, 36.6], [4.41, 13.19, 36.58], [2.28, 14.66, 36.4], [3.98, 16.79, 36.14], [3.93, 1.21, 36.18], [3.46, 4.51, 35.89], [4.77, 10.13, 35.85], [3.23, 6.9, 35.68], [2.51, 5.62, 35.64], [0.76, 2.64, 35.59], [3.24, 16.01, 35.3], [0.03, 13.04, 35.25], [0.76, 11.75, 35.21], [2.29, 8.53, 35.04], [0.98, 14.15, 35.0], [1.45, 0.53, 34.72], [1.5, 1.87, 34.75], [4.76, 4.0, 34.5], [1.93, 5.47, 34.31], [2.41, 10.38, 34.29], [3.9, 13.0, 34.26], [2.53, 16.63, 34.17], [1.5, 11.43, 34.12], [2.37, 2.55, 33.9], [1.01, 7.64, 33.84], [4.46, 9.48, 33.87], [0.98, 14.77, 33.8], [0.96, 6.29, 33.83], [3.28, 1.85, 33.13], [3.47, 10.28, 33.41], [1.95, 15.6, 33.33], [3.45, 0.5, 33.32], [4.86, 5.57, 33.27], [4.0, 13.61, 33.06], [0.05, 8.4, 33.02], [1.45, 12.08, 32.92], [4.91, 14.65, 32.87], [3.96, 2.64, 32.27], [2.23, 4.02, 32.32], [3.96, 6.24, 32.44], [3.9, 7.59, 32.52], [3.5, 10.94, 32.23], [4.97, 16.67, 32.48], [3.24, 13.32, 31.97], [2.53, 11.99, 31.95], [0.75, 9.03, 31.9], [3.2, 5.48, 31.62], [4.78, 2.45, 31.06], [0.64, 1.15, 31.33], [2.07, 14.81, 31.5], [0.81, 3.52, 30.96], [1.41, 6.92, 31.0], [1.49, 8.26, 31.06], [4.61, 10.11, 30.74], [2.06, 11.76, 30.59], [2.39, 16.61, 30.64], [3.94, 2.3, 29.89], [2.52, 6.11, 30.44], [1.46, 0.72, 30.36], [2.32, 8.95, 30.2], [0.97, 13.82, 30.09], [4.4, 15.55, 30.07], [1.02, 4.19, 29.75], [1.23, 12.47, 29.85], [3.42, 8.25, 29.67], [3.34, 16.33, 29.67], [1.99, 5.1, 29.58], [3.49, 6.9, 29.7], [0.54, 11.83, 28.84], [4.23, 2.94, 28.7], [4.75, 14.33, 29.59], [1.36, 1.16, 29.08], [0.25, 3.89, 28.66], [4.35, 9.06, 29.15], [2.59, 9.81, 28.31], [4.36, 12.37, 28.28], [3.97, 13.63, 28.71], [3.18, 16.7, 28.39], [0.49, 7.64, 28.53], [3.56, 2.64, 27.52], [2.02, 0.48, 28.1], [3.63, 11.65, 27.39]], "largest_force_eV_per_A": 0.102}, "notes_on_the_results": {"warnings": ["Alone, the slab of SiO₂ has states deep in its gap, as a face that isn't fully reconstructed does. Its bare levels, the dipole and the work may therefore be far from a real surface's, and so may the line-up where the crystals hardly bond.", "LiB₃O₅'s bare levels, and so the dipole, are those of its partly filled plane, and may be far from a real surface's. So may the line-up, where the crystals hardly bond.", "The joined cell has rearranged, moving an atom of Li in LiB₃O₅ by 1.8 Å, and another search could end elsewhere.", "The crystals have begun to react or mix, and the values include that. These atoms have lost at least half of their shortest bonds to their own crystal, and are bonded to the other: 1 O of LiB₃O₅ (from B to Si).", "Alone, the slab of SiO₂ has rearranged, moving an atom of O by 2.7 Å. Its bare levels are that slab's, and the work is measured against it.", "Alone, the slab of LiB₃O₅ has rearranged, moving an atom of Li by 1.2 Å. Its bare levels are that slab's, and the work is measured against it.", "The method joins the film to the table's slab again only where under 0.5 J/m² of work is left, so this joined cell is the search's own, and may not be the lowest. A lower one would have a higher work, and could have another line-up and dipole.", "The comparison with measurements had each search's own bare slabs and joined cell, so it doesn't test a work that is found this way."]}, "run_times": ["structure search with the learned potential PET-MAD and D3 (300 atoms): 1,446 s on 16 vCPUs (AMD EPYC).", "r²SCAN+rVV10 potentials and edges of a bulk crystal in our DFT code, 2 runs (12 to 36 atoms): 4 to 8 s each on 16 vCPUs (AMD EPYC).", "HSE06 band edges of a bulk crystal in our DFT code (12 atoms): 8 s on 16 vCPUs (AMD EPYC).", "HSE06 band edges of a bulk crystal in our DFT code (36 atoms): 11 s on 60 vCPUs (AMD EPYC).", "r²SCAN+rVV10 relaxation of a slab in our DFT code, 3 runs (120 to 300 atoms): 292 to 1,596 s each on 16 vCPUs (Intel Xeon).", "r²SCAN+rVV10 single point of a slab in our DFT code, 3 runs (120 to 300 atoms): 81 to 336 s each on 16 vCPUs (Intel Xeon).", "r²SCAN+rVV10 single point of the table's slab in our DFT code (120 atoms): 96 s on 16 vCPUs (Intel Xeon).", "HSE06 band edges of SiO₂, at listed points and over the zone, in our DFT code (12 atoms): 13 s on 16 vCPUs (AMD EPYC).", "HSE06 band edges of LiB₃O₅, at listed points and over the zone, in our DFT code (36 atoms): 24 s on 16 vCPUs (AMD EPYC)."]}